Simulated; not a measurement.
{"series": "Adsorption of SiCl4 on β-Ga₂O₃(010), beyond DFT", "what_changes": "how the surface is ended", "about": "These values are gathered from the members' own records, and the series may have further members that aren't given here. A pair of members is compared in the methods that have both. The methods disagree on it if two put it in opposite orders, each by more than any stated margin, and it's otherwise too close to tell if one is within that margin. Signs are counted likewise. A percentage is null where the mean size is within the margin. Agreement between methods doesn't show that they're right.", "quantities": [{"quantity": "adsorption energy, in eV", "methods_and_checks": ["Plane-wave PAW DFT, with one adsorbate in a periodic slab's cell. A learned potential proposed the poses, r²SCAN+rVV10 relaxed the best, and the other functionals took its lowest structure, which they relaxed again on metals and left as it was elsewhere, so another form may be lower in them. Each value is for the lowest structure found in which the adsorbate stays whole, counted from the clean slab and the free adsorbate, and is negative for binding. A member that reacted in every start, or in effect in its lowest structure, is missing. Reactions weren't searched for and no barrier was calculated, so a member with no remark on a lower product may be only metastable too. Members can also differ in their cell, as each one's coverage shows, and unlike surfaces in their slab's thickness and in how fully they're ended. The methods beyond DFT are single points on r²SCAN+rVV10's structures. The RPA takes the whole slab and PBEsol's orbitals, and rSE adds renormalised single excitations. A CCSD(T)-corrected value is RPA+rSE's on the slab, or failing that r²SCAN+rVV10's, plus CCSD(T)'s difference from it on a capped cluster."], "members": [{"member": "bare β-Ga₂O₃(010)", "note": "0.7 per nm²; Si bonded to the surface's O at 1.80 Å; counted from a metastable form of the clean slab; the search also met a lower product of a reaction, at -5.22 eV in r²SCAN+rVV10; in r²SCAN+rVV10 its class is unchecked against measurements; in RPA+rSE its class is unchecked against measurements", "RPA+rSE": -2.07, "RPA": -1.72, "r²SCAN+rVV10": -2.14, "rev-vdW-DF2": -1.81, "RPBE-D3": -1.36, "HSE06-D3": -2.28, "ωB97M-V": -2.26}, {"member": "fluorinated β-Ga₂O₃(010), with 2.9 terminal F and 8.7 bridging F per nm²", "note": "0.7 per nm²; Si bonded to the surface's F at 1.81 Å; counted from a metastable form of the clean slab; the search also met a lower product of a reaction, at -1.71 eV in r²SCAN+rVV10; in r²SCAN+rVV10 its class is unchecked against measurements; in RPA+rSE its class is unchecked against measurements", "RPA+rSE": -0.66, "RPA": -0.4, "r²SCAN+rVV10": -0.78, "rev-vdW-DF2": -0.53, "RPBE-D3": -0.16, "HSE06-D3": -0.72, "ωB97M-V": -0.73}, {"member": "hydroxylated β-Ga₂O₃(010), with 5.8 terminal OH and 5.8 bridging OH per nm²", "note": "0.7 per nm²; Si bonded to the surface's O at 1.75 Å, hydrogen-bonded, with 2 O–H bonds of the slab opened; counted from a metastable form of the clean slab; the search also met a lower product of a reaction, at -2.00 eV in r²SCAN+rVV10; in r²SCAN+rVV10 its class is unchecked against measurements; in RPA+rSE its class is unchecked against measurements", "RPA+rSE": -1.09, "RPA": -0.7, "r²SCAN+rVV10": -1.2, "rev-vdW-DF2": -0.85, "RPBE-D3": -0.45, "HSE06-D3": -1.32, "ωB97M-V": -1.22}], "agreement": {"margin": 0.05, "all methods": {"on_each_member's_sign": {"agree": 3, "disagree": 0}, "on_each_pair's_order": {"agree": 3, "disagree": 0}}, "RPA against RPA+rSE": {"on_each_member's_sign": {"agree": 3, "disagree": 0}, "on_each_pair's_order": {"agree": 3, "disagree": 0}, "mean_difference": 0.333, "mean_absolute_difference_as_percent_of_the_mean_size": 26.2, "mean_absolute_difference_in_changes_between_members_as_percent_of_their_mean_size": 9.2}, "r²SCAN+rVV10 against RPA+rSE": {"on_each_member's_sign": {"agree": 3, "disagree": 0}, "on_each_pair's_order": {"agree": 3, "disagree": 0}, "mean_difference": -0.1, "mean_absolute_difference_as_percent_of_the_mean_size": 7.9, "mean_absolute_difference_in_changes_between_members_as_percent_of_their_mean_size": 3.5}, "rev-vdW-DF2 against RPA+rSE": {"on_each_member's_sign": {"agree": 3, "disagree": 0}, "on_each_pair's_order": {"agree": 3, "disagree": 0}, "mean_difference": 0.21, "mean_absolute_difference_as_percent_of_the_mean_size": 16.5, "mean_absolute_difference_in_changes_between_members_as_percent_of_their_mean_size": 9.2}, "RPBE-D3 against RPA+rSE": {"on_each_member's_sign": {"agree": 3, "disagree": 0}, "on_each_pair's_order": {"agree": 3, "disagree": 0}, "mean_difference": 0.617, "mean_absolute_difference_as_percent_of_the_mean_size": 48.4, "mean_absolute_difference_in_changes_between_members_as_percent_of_their_mean_size": 14.9}, "HSE06-D3 against RPA+rSE": {"on_each_member's_sign": {"agree": 3, "disagree": 0}, "on_each_pair's_order": {"agree": 3, "disagree": 0}, "mean_difference": -0.167, "mean_absolute_difference_as_percent_of_the_mean_size": 13.1, "mean_absolute_difference_in_changes_between_members_as_percent_of_their_mean_size": 12.1}, "ωB97M-V against RPA+rSE": {"on_each_member's_sign": {"agree": 3, "disagree": 0}, "on_each_pair's_order": {"agree": 3, "disagree": 0}, "mean_difference": -0.13, "mean_absolute_difference_as_percent_of_the_mean_size": 10.2, "mean_absolute_difference_in_changes_between_members_as_percent_of_their_mean_size": 8.5}}}]}